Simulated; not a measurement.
{"series": "Single impacts of Ar at 35 eV on Cu(111), along the normal, aimed at a point 0.1 Å from the middle of the widest gap between the top atoms", "what_changes": "the surface's ending or coverage, and with it the atoms at the aim", "about": "These values are gathered from the members' own records, and the series may have further members that aren't given here. A pair of members is compared in the methods that have both. The methods disagree on it if two put it in opposite orders, each by more than any stated margin, and it's otherwise too close to tell if one is within that margin. Signs are counted likewise. A percentage is null where the mean size is within the margin. Agreement between methods doesn't show that they're right.", "quantities": [{"quantity": "the share of its energy that the projectile takes away, in %", "methods_and_checks": [{"for": ["bare Cu(111)"], "about": "Each value is from one trajectory of a neutral atom into a slab at rest, by Born–Oppenheimer dynamics in VASP in the functional that is named. In r²SCAN this method passed our check against measured scattering and trapping of noble gases on Pt and W, which doesn't test damage or sputtering. The periodic cells are small, which can change what leaves and the damage. Such cells were tested against much larger ones with Ar, on a learned potential. Where either cell lost an atom off its top, both lost as many in about 70%. The counts of broken bonds differed by 28% of their mean. Bonds are judged by distance."}, {"for": ["bare Cu(111), after adding 9.1 Cl per nm²"], "about": "Each value is from one trajectory of a neutral atom into a slab at rest, by Born–Oppenheimer dynamics in VASP in the functional that is named. It hasn't been checked against measurements. The periodic cells are small, which can change what leaves and the damage. Such cells were tested against much larger ones with Ar, on a learned potential. Where either cell lost an atom off its top, both lost as many in about 70%. The counts of broken bonds differed by 28% of their mean. Bonds are judged by distance."}], "members": [{"member": "bare Cu(111)", "note": "In r²SCAN: The Ar is reflected, and keeps 2.39 eV (6.8% of its energy). Nothing else leaves within 537 fs. No bond is left broken or new.", "r²SCAN": 6.8}, {"member": "bare Cu(111), after adding 9.1 Cl per nm²", "note": "In r²SCAN: The Ar is reflected, and keeps 4.13 eV (11.8% of its energy). Nothing else leaves within 537 fs. Its own record lists a doubt.", "r²SCAN": 11.8}]}, {"quantity": "the projectile's greatest depth beneath the top layer of Cu atoms, in Å", "methods_and_checks": [{"for": ["bare Cu(111)"], "about": "Each value is from one trajectory of a neutral atom into a slab at rest, by Born–Oppenheimer dynamics in VASP in the functional that is named. In r²SCAN this method passed our check against measured scattering and trapping of noble gases on Pt and W, which doesn't test damage or sputtering. That layer's height is the one above which the slab at rest has about one such atom per 30 Å²."}, {"for": ["bare Cu(111), after adding 9.1 Cl per nm²"], "about": "Each value is from one trajectory of a neutral atom into a slab at rest, by Born–Oppenheimer dynamics in VASP in the functional that is named. It hasn't been checked against measurements. That layer's height is the one above which the slab at rest has about one such atom per 30 Å²."}], "members": [{"member": "bare Cu(111)", "note": "Its highest Cu, which is bonded to 9 Cu, lies 0.0 Å above that layer, and its highest atom of any kind 0.0 Å.", "r²SCAN": 0.87}, {"member": "bare Cu(111), after adding 9.1 Cl per nm²", "note": "Its highest Cu, which is bonded to 9 Cu and 3 Cl, lies 0.2 Å above that layer, and its highest atom of any kind 1.8 Å. Its own record lists a doubt.", "r²SCAN": -0.86}]}, {"quantity": "the greatest kinetic energy of any of the slab's atoms, in eV", "methods_and_checks": [{"for": ["bare Cu(111)"], "about": "Each value is from one trajectory of a neutral atom into a slab at rest, by Born–Oppenheimer dynamics in VASP in the functional that is named. In r²SCAN this method passed our check against measured scattering and trapping of noble gases on Pt and W, which doesn't test damage or sputtering."}, {"for": ["bare Cu(111), after adding 9.1 Cl per nm²"], "about": "Each value is from one trajectory of a neutral atom into a slab at rest, by Born–Oppenheimer dynamics in VASP in the functional that is named. It hasn't been checked against measurements."}], "members": [{"member": "bare Cu(111)", "r²SCAN": 6.81}, {"member": "bare Cu(111), after adding 9.1 Cl per nm²", "note": "Its own record lists a doubt.", "r²SCAN": 26.94}]}, {"quantity": "the potential energy at the step with the greatest force on the projectile, in eV", "methods_and_checks": ["Single points in VASP on structures from one r²SCAN trajectory for each member, counted from the slab at rest and the projectile far away. All the methods share those structures, and what an impact leaves is partly chance, so their agreement doesn't make a jump between members a trend. No such energy has been checked against a measurement."], "members": [{"member": "bare Cu(111)", "r²SCAN": 16.64, "r²SCAN+rVV10": 16.4, "PBEsol": 15.72, "RPBE": 18.02}, {"member": "bare Cu(111), after adding 9.1 Cl per nm²", "note": "Its own record lists a doubt.", "r²SCAN": 22.89, "r²SCAN+rVV10": 22.64, "PBEsol": 22.2, "RPBE": 24.05}], "agreement": {"margin": 0.2, "all methods": {"on_each_member's_sign": {"agree": 2, "disagree": 0}, "on_each_pair's_order": {"agree": 1, "disagree": 0}}, "r²SCAN+rVV10 against r²SCAN": {"on_each_member's_sign": {"agree": 2, "disagree": 0}, "on_each_pair's_order": {"agree": 1, "disagree": 0}, "mean_difference": -0.245, "mean_absolute_difference_as_percent_of_the_mean_size": 1.2, "mean_absolute_difference_in_changes_between_members_as_percent_of_their_mean_size": 0.2}, "PBEsol against r²SCAN": {"on_each_member's_sign": {"agree": 2, "disagree": 0}, "on_each_pair's_order": {"agree": 1, "disagree": 0}, "mean_difference": -0.805, "mean_absolute_difference_as_percent_of_the_mean_size": 4.1, "mean_absolute_difference_in_changes_between_members_as_percent_of_their_mean_size": 3.7}, "RPBE against r²SCAN": {"on_each_member's_sign": {"agree": 2, "disagree": 0}, "on_each_pair's_order": {"agree": 1, "disagree": 0}, "mean_difference": 1.27, "mean_absolute_difference_as_percent_of_the_mean_size": 6.4, "mean_absolute_difference_in_changes_between_members_as_percent_of_their_mean_size": 3.5}}}]}